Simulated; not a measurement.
{"property": "how strain changes a point defect's energies", "host": "monoclinic ZrO2", "formula": "ZrO2", "defect": "Ge on a site of Zr paired with Sr on a site of Zr", "symbol": "Ge_Zr–Sr_Zr", "method": "Plane-wave PAW DFT, in a supercell of 144 sites with one k-point away from Γ, Gaussian smearing of 0.01 eV and no symmetry, at 0 K and without vibrations, dispersion or spin–orbit coupling. Each charge starts from its own lowest site, structure and spin, which a search of many sites, rebonded shapes and random moves had found in r²SCAN and HSE06, without strain and with an older build. HSE06 relaxed the atoms to 0.005 eV/Å without strain, and to 0.01 at each strain of the series. DD-r²SCAN and r²SCAN each moved the atoms again, without strain. Each method has its own lattice and elastic constants, and its cutoff's middle is 510 eV in HSE06, 570 eV in DD-r²SCAN and 570 eV in r²SCAN. DD-r²SCAN is a dielectric-dependent global hybrid on r²SCAN, whose 20.6% of exact exchange is the inverse of r²SCAN's optical permittivity. Each relaxed cell was searched for lower electronic states. A strained one starts from the unstrained structure and magnetic order, so another form may come lower under strain. Dipoles come from the stress less the perfect supercell's, averaged over the defect's own symmetry. Charged formation energies have Kumagai and Oba's correction, with r²SCAN's static permittivity and its slope in the strain. Their dipoles take the band edge's own slope, in place of the program's estimated offset.", "known_error": "Against measurements, and as a share of their mean size, HSE06 missed the volumes of 12 dopants in Si, Ge, GaAs and diamond by 20% on average, the pressure shifts of 16 levels in Si, Ge, GaAs and InP by 19%, and the traceless dipoles of 6 defects in Si and diamond by 26%, with every clear sign right. Most of those levels' shifts are largely the band's own. No other host was checked, and so no oxide or nitride.", "definitions": "Strain and stress are positive in tension. The conventional cell's a lies along x and its b in the plane of x and y, and tensors are listed as xx, yy, zz, yz, xz and xy. The elastic dipole is minus the formation energy's slope in the strain, with the atoms' chemical potentials fixed. The relaxation volume is that energy's slope in the pressure, where 1 Å³ is 6.24 meV/GPa. It's the crystal's change of volume at a fixed number of sites. An atom's listed neighbours are only its nearest, and may leave out bonds that are over about a tenth longer. A charged defect's values depend on where its electrons go, and have the Fermi level tied to the valence band's top unless they name the conduction band. Where a strain splits either edge, dipoles and slopes take its mean, while the series takes the highest valence state and the lowest conduction one. Under biaxial strain the crystal is a film on the named plane with a free face, and under uniaxial stress a bar along the named direction with free sides, both by linear elasticity. The values hold only for the printed form and its copies under the host's symmetry. Any form on an unlike site or along an unlike bond wasn't strained, though it can lie close in energy and have slopes of the other sign.", "notes": ["At the charge -4: In the search this pair lay above its separated parts at every Fermi level, so it isn't bound, and would last only while they can't move.", "By the search it can also take the charge 0 and +1, at which it wasn't strained."], "host_crystal": {"space_group": "P2_1/c", "a_b_c_Å": {"HSE06": [5.15, 5.197, 5.323], "DD-r²SCAN": [5.135, 5.199, 5.305], "r²SCAN": [5.153, 5.225, 5.33]}, "β_in_HSE06_degrees": 99.6, "volume_per_atom_Å3": {"HSE06": 11.71, "DD-r²SCAN": 11.65, "r²SCAN": 11.8}, "bulk_modulus_GPa": {"HSE06": 203, "DD-r²SCAN": 185, "r²SCAN": 176}, "elastic_constants_in_HSE06_GPa": {"C11": 344, "C12": 177, "C13": 107, "C15": 45, "C22": 393, "C23": 170, "C25": -6, "C33": 293, "C35": 1, "C44": 87, "C46": -10, "C55": 92, "C66": 130}, "band_gap_eV": {"HSE06": 5.3, "DD-r²SCAN": 6.02, "r²SCAN": 4.15}, "gap_under_pressure_meV_per_GPa": {"HSE06": -3.6, "DD-r²SCAN": 1.9, "r²SCAN": 0.8}, "dipole_to_add_per_unit_charge_for_the_conduction_band_in_HSE06_eV": [0.1, 3.7, -3.5, 0.0, -2.1, 0.0]}, "states": [{"charge": -2, "net_spin_μB": 0, "structure_in_HSE06": {"point_group_within_0.1_Å": "1", "in_words": "One Ge has 6 O at 1.80 to 2.04 Å, and lies 0.25 Å from a site of Zr, which in the perfect crystal has 7 neighbours at a mean 2.15 Å. One Sr has 7 O at 2.29 to 2.53 Å and 1 Zr at 3.30 Å, and lies 0.25 Å from a site of Zr, which in the perfect crystal has 7 neighbours at a mean 2.15 Å. The host's other largest moves are O by 0.54 Å and O by 0.52 Å.", "nearest_atoms_Å": ["Ge 1.34 1.29 -0.27", "Sr -1.34 -1.29 0.27", "O 0.66 -0.05 0.71", "O -0.24 2.27 -0.43", "O 2.10 2.35 1.17", "O 0.65 0.51 -1.91", "O 2.43 2.65 -1.30", "O 2.90 0.14 -0.94", "O -0.26 -3.17 -0.46", "O -2.31 0.19 -1.24", "O -0.61 -2.17 2.37", "O -2.75 0.22 1.60", "O -2.70 -2.58 -1.43", "O -3.16 -2.63 1.42", "O 2.88 -0.17 1.87", "Zr 1.03 -0.96 2.55"]}, "Bader_charges_and_volumes_in_HSE06": "Ge +2.56 e and 6.4 Å³; Sr +1.60 e and 14.5 Å³; the perfect host's O -1.36 e and 12.7 Å³; the perfect host's Zr +2.73 e and 9.8 Å³", "elastic_dipole_eV": {"HSE06": [18.0, 5.5, 8.4, -0.5, 4.3, -7.9], "DD-r²SCAN": [18.9, 4.3, 10.5, -0.5, 4.2, -8.1], "r²SCAN": [18.5, 4.6, 10.2, -0.5, 4.3, -7.7]}, "relaxation_volume_Å3": {"HSE06": 8.7, "DD-r²SCAN": 11.1, "r²SCAN": 11.3}, "relaxation_volume_with_the_Fermi_level_at_the_conduction_band_Å3": {"HSE06": 9.9, "DD-r²SCAN": 10.5, "r²SCAN": 11.1}, "slopes_of_the_formation_energy": {"meV_per_%_of_biaxial_strain": {"(0 0 1)": {"HSE06": -138, "DD-r²SCAN": -110, "r²SCAN": -112}}, "meV_per_%_of_strain_under_uniaxial_stress": {"[1 0 0]": {"HSE06": -125, "DD-r²SCAN": -144, "r²SCAN": -137}}}}, {"charge": -4, "net_spin_μB": 0, "structure_in_HSE06": {"point_group_within_0.1_Å": "1", "in_words": "One Sr has 7 O at 2.27 to 2.51 Å, and lies on a site of Zr, which in the perfect crystal has 7 neighbours at a mean 2.15 Å. One Ge has 3 O at 1.83 to 2.05 Å, and lies 0.36 Å from a site of Zr, which in the perfect crystal has 7 neighbours at a mean 2.15 Å. The host's other largest moves are O by 0.46 Å and O by 0.32 Å.", "nearest_atoms_Å": ["Sr -1.28 1.38 0.24", "Ge 1.28 -1.38 -0.25", "O -0.35 -0.56 -0.47", "O 0.42 -2.94 0.57", "O 0.86 -2.04 -2.14", "O 0.68 2.44 0.67", "O -2.11 2.94 -1.29", "O -2.56 2.99 1.56", "O -0.50 0.62 2.41", "O -3.02 0.09 1.38", "O -2.59 0.17 -1.52", "O 3.40 -2.57 -1.30"]}, "Bader_charges_and_volumes_in_HSE06": "Sr +1.58 e and 14.2 Å³; Ge +1.43 e and 13.3 Å³", "elastic_dipole_eV": {"HSE06": [42.8, 30.3, 17.7, 0.7, 3.6, -0.4], "DD-r²SCAN": [45.8, 30.2, 22.3, 0.7, 4.0, -0.2], "r²SCAN": [43.0, 28.3, 20.6, 0.6, 3.9, -0.3]}, "relaxation_volume_Å3": {"HSE06": 22.7, "DD-r²SCAN": 27.1, "r²SCAN": 26.6}, "relaxation_volume_with_the_Fermi_level_at_the_conduction_band_Å3": {"HSE06": 25.0, "DD-r²SCAN": 25.9, "r²SCAN": 26.2}, "slopes_of_the_formation_energy": {"meV_per_%_of_biaxial_strain": {"(0 0 1)": {"HSE06": -548, "DD-r²SCAN": -520, "r²SCAN": -491}}, "meV_per_%_of_strain_under_uniaxial_stress": {"[1 0 0]": {"HSE06": -265, "DD-r²SCAN": -296, "r²SCAN": -277}}}}], "levels": [{"transition": "(-2/-4)", "notes": ["These charges' lowest forms are different centres, on unlike sites, along unlike axes or with their parts exchanged. So this level and its shifts hold only if the defect can move from one to the other."], "above_the_valence_band_eV": {"HSE06": 4.35, "DD-r²SCAN": 4.84, "r²SCAN": 3.56}, "growth_of_its_distance_from_the_valence_band_meV_per_GPa": {"HSE06": 43, "DD-r²SCAN": 50, "r²SCAN": 48}, "growth_of_its_distance_from_the_conduction_band_meV_per_GPa": {"HSE06": -47, "DD-r²SCAN": -48, "r²SCAN": -47}}], "agreement_of_the_methods": "Each of the defect's volumes and slopes has 3 methods. Of the 10 that aren't close to zero, they agree on every sign, and their range is a median 12% of the largest size. They agree on the order of the charges' volumes.", "series_in_HSE06": {"hydrostatic_pressure": {"volume_change_%": [-1.5, 0.0, 1.5], "pressure_GPa": [2.91, 0.0, -3.05], "band_gap_eV": [5.294, 5.296, 5.311], "charge_-2": {"change_in_formation_energy_meV": [180, 0, -155], "mean_distance_from_Ge_to_its_4_nearest_O_Å": [1.885, 1.889, 1.893], "mean_distance_from_Sr_to_its_7_nearest_O_Å": [2.404, 2.416, 2.429]}, "charge_-4": {"change_in_formation_energy_meV": [458, 0, -414], "mean_distance_from_Sr_to_its_7_nearest_O_Å": [2.375, 2.386, 2.399], "mean_distance_from_Ge_to_its_3_nearest_O_Å": [1.951, 1.945, 1.943]}, "(-2/-4)_between_different_centres_above_the_valence_band_eV": [4.486, 4.346, 4.217]}, "biaxial_strain_on_(0 0 1)": {"strain_%": [-2.0, -1.0, 0.0, 1.0, 2.0], "stress_GPa": [-8.19, -4.09, 0.0, 3.97, 7.74], "volume_change_per_unit_strain": 1.05, "band_gap_eV": [5.553, 5.396, 5.296, 5.226, 5.17], "rise_of_the_valence_top_beyond_its_mean_slope_meV": [-42, -12, 0, -10, -36], "charge_-2": {"change_in_formation_energy_meV": [293, 147, 0, -135, -271], "mean_distance_from_Ge_to_its_4_nearest_O_Å": [1.886, 1.888, 1.889, 1.89, 1.889], "mean_distance_from_Sr_to_its_7_nearest_O_Å": [2.393, 2.404, 2.416, 2.427, 2.438]}, "charge_-4": {"change_in_formation_energy_meV": [1098, 567, 0, -528, -1021], "mean_distance_from_Sr_to_its_7_nearest_O_Å": [2.368, 2.375, 2.386, 2.398, 2.41], "mean_distance_from_Ge_to_its_3_nearest_O_Å": [1.932, 1.942, 1.945, 1.947, 1.947]}, "(-2/-4)_between_different_centres_above_the_valence_band_eV": [4.749, 4.556, 4.346, 4.15, 3.971]}, "uniaxial_stress_along_[1 0 0]": {"strain_%": [-1.0, 0.0, 1.0], "stress_GPa": [-2.3, 0.0, 2.43], "volume_change_per_unit_strain": 0.47, "band_gap_eV": [5.296, 5.296, 5.285], "charge_-2": {"change_in_formation_energy_meV": [125, 0, -125], "mean_distance_from_Ge_to_its_4_nearest_O_Å": [1.889, 1.889, 1.89], "mean_distance_from_Sr_to_its_7_nearest_O_Å": [2.412, 2.416, 2.42]}, "charge_-4": {"change_in_formation_energy_meV": [261, 0, -270], "mean_distance_from_Sr_to_its_7_nearest_O_Å": [2.384, 2.386, 2.389], "mean_distance_from_Ge_to_its_3_nearest_O_Å": [1.951, 1.945, 1.941]}, "(-2/-4)_between_different_centres_above_the_valence_band_eV": [4.415, 4.346, 4.274]}}, "run_times": ["HSE06 relaxation and search for lower states of the perfect supercell, in the DFT code (144 atoms): 37 s on one H200.", "HSE06 relaxation and search for lower states, in the DFT code, 2 runs (144 atoms): 33 to 34 s each on one H100.", "HSE06 relaxations and searches for lower states under strain of the perfect supercell, in the DFT code, 2 runs (144 atoms): 54 to 107 s each on one H100.", "HSE06 relaxations and searches for lower states under strain of the perfect supercell, in the DFT code (144 atoms): 51 s on one H200.", "HSE06 relaxations and searches for lower states under strain, in the DFT code, 2 runs (144 atoms): 221 to 225 s each on one H100.", "DD-r²SCAN relaxation and search for lower states of the perfect supercell, in the DFT code (144 atoms): 49 s on one H200.", "DD-r²SCAN relaxation and search for lower states, in the DFT code, 2 runs (144 atoms): 46 to 54 s each on one H100.", "r²SCAN relaxation and search for lower states of the perfect supercell, in the DFT code (144 atoms): 147 s on 8 vCPUs (AMD EPYC).", "r²SCAN relaxation and search for lower states, in the DFT code, 2 runs (144 atoms): 309 to 330 s each on 8 vCPUs (AMD EPYC 9755)."]}